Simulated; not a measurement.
{"material": "amorphous Si₈₄Y₁₆ oxide", "family": "silicate, aluminate and oxynitride glasses", "design": {"Al": 0, "Mg": 0, "Sr": 0, "La": 0, "Y": 16, "Sc": 0, "Ta": 0, "Ti": 0, "nitrogen": 0}, "nominal_atomic_percent": {"Si": 28.77, "Y": 5.48, "O": 65.75}, "method": "One small cell of this glass, which a learned potential quenched from the melt. r²SCAN in the DFT code relaxed the atoms without spin, in a cell whose volume the potential had set, and HSE06 was run on the result. A gap lies between a cell's highest filled and lowest empty levels at Γ, so tail and defect states count. The formation energy is from the elements' crystals and O₂ and N₂ molecules, with no correction. The quench is many orders of magnitude faster than any real melt's, and the glass has no hydrogen or pores, so a deposited film may be denser or lighter. This composition may crystallise or unmix when it is really melted.", "check_against_measurements": "None of these values has been checked against measurements.", "atoms_in_the_cell": {"O": 52, "Si": 23, "Y": 4}, "shows_crystalline_order": false, "formation_energy_ev_per_atom": -2.997, "r2scan_gap_ev": 4.864, "hse06_gap_ev": 5.867, "relaxation": {"converged": true, "steps": 8, "energy_change_ev": -0.144, "largest_force_left_ev_per_angstrom": 0.014}, "structure_from_the_learned_potential": {"cubic_cell_side_angstrom": 10.562, "positions_angstrom": {"O": [[5.667, 0.542, 5.906], [2.234, 6.147, 9.348], [8.273, 4.586, 4.212], [8.713, 9.898, 5.265], [4.981, 1.368, 3.496], [5.97, 5.55, 5.938], [6.269, 8.406, 1.286], [0.937, 1.609, 1.397], [1.695, 1.278, 3.971], [6.634, 8.14, 6.831], [9.791, 7.772, 7.748], [0.123, 6.292, 0.437], [6.932, 8.305, 9.4], [4.083, 9.306, 2.12], [9.657, 2.243, 7.628], [8.934, 8.378, 0.813], [5.937, 6.154, 8.478], [3.607, 9.028, 5.788], [7.881, 6.296, 0.542], [2.304, 3.633, 0.469], [1.728, 8.497, 7.392], [7.392, 7.065, 4.228], [6.998, 2.789, 2.506], [3.815, 3.957, 8.434], [6.392, 3.679, 7.824], [6.182, 3.029, 5.024], [10.496, 10.327, 8.261], [5.122, 1.6, 8.877], [1.556, 9.781, 2.145], [3.107, 1.143, 10.545], [9.033, 2.029, 4.692], [9.514, 6.449, 2.721], [5.45, 3.819, 10.361], [4.346, 8.113, 8.156], [4.945, 7.473, 4.333], [2.481, 7.863, 3.637], [3.264, 10.487, 8.117], [3.605, 2.255, 5.553], [7.41, 0.334, 3.399], [6.001, 0.514, 1.282], [5.881, 5.078, 3.392], [1.337, 3.531, 5.57], [3.006, 6.383, 5.806], [8.245, 5.481, 7.235], [2.468, 7.446, 1.049], [4.717, 9.785, 10.13], [1.072, 1.994, 9.264], [0.18, 5.278, 7.372], [0.851, 8.448, 9.775], [1.351, 1.216, 6.65], [9.703, 6.461, 5.36], [9.992, 0.243, 3.055]], "Si": [[8.763, 6.183, 4.096], [3.257, 9.053, 7.382], [9.631, 6.363, 7.01], [5.948, 7.783, 8.208], [1.991, 2.045, 5.391], [9.345, 6.803, 1.15], [1.824, 2.147, 0.145], [0.397, 8.803, 8.266], [6.348, 1.294, 2.629], [0.934, 0.62, 2.669], [5.969, 6.262, 4.508], [5.244, 9.652, 1.072], [3.401, 7.639, 4.926], [5.223, 3.22, 8.888], [5.095, 1.777, 5.099], [4.054, 0.518, 9.406], [6.639, 5.195, 7.376], [7.434, 7.885, 0.297], [2.629, 8.608, 2.219], [0.343, 1.315, 7.967], [8.894, 0.516, 4.209], [6.852, 3.799, 3.766], [1.416, 7.073, 10.383]], "Y": [[3.74, 5.017, 10.538], [9.686, 3.526, 6.016], [6.645, 9.388, 5.18], [2.317, 4.989, 7.212]]}}, "structure_relaxed_by_dft": {"cubic_cell_side_angstrom": 10.562, "positions_angstrom": {"O": [[5.675, 0.569, 5.922], [2.242, 6.128, 9.377], [8.222, 4.626, 4.205], [8.756, 9.958, 5.267], [4.972, 1.363, 3.493], [5.938, 5.547, 5.947], [6.325, 8.465, 1.3], [0.948, 1.602, 1.358], [1.674, 1.325, 3.951], [6.606, 8.122, 6.844], [9.752, 7.771, 7.769], [0.13, 6.28, 0.476], [6.922, 8.291, 9.399], [4.107, 9.309, 2.092], [9.706, 2.185, 7.604], [8.964, 8.392, 0.783], [5.925, 6.143, 8.495], [3.574, 9.02, 5.816], [7.872, 6.32, 0.574], [2.304, 3.601, 0.43], [1.71, 8.451, 7.413], [7.366, 7.093, 4.242], [6.951, 2.837, 2.496], [3.85, 3.973, 8.428], [6.417, 3.671, 7.805], [6.162, 3.028, 5.004], [10.479, 10.295, 8.268], [5.119, 1.585, 8.787], [1.582, 9.803, 2.158], [3.153, 1.131, 10.541], [9.085, 2.065, 4.658], [9.493, 6.505, 2.739], [5.469, 3.737, 10.351], [4.324, 8.088, 8.182], [4.93, 7.494, 4.345], [2.489, 7.87, 3.635], [3.256, 10.451, 8.137], [3.594, 2.246, 5.555], [7.407, 0.389, 3.425], [6.0, 0.559, 1.274], [5.835, 5.109, 3.4], [1.32, 3.482, 5.673], [3.001, 6.373, 5.798], [8.225, 5.49, 7.226], [2.465, 7.471, 1.053], [4.779, 9.791, 10.101], [1.131, 1.935, 9.218], [0.16, 5.292, 7.365], [0.828, 8.421, 9.793], [1.376, 1.105, 6.617], [9.681, 6.491, 5.361], [9.992, 0.242, 3.026]], "Si": [[8.73, 6.211, 4.103], [3.231, 9.021, 7.407], [9.61, 6.368, 7.007], [5.925, 7.766, 8.216], [1.98, 2.012, 5.404], [9.346, 6.82, 1.157], [1.847, 2.108, 0.107], [0.378, 8.778, 8.282], [6.345, 1.327, 2.631], [0.931, 0.645, 2.653], [5.953, 6.284, 4.522], [5.28, 9.688, 1.057], [3.392, 7.644, 4.946], [5.246, 3.197, 8.864], [5.076, 1.767, 5.091], [4.08, 0.511, 9.384], [6.623, 5.204, 7.379], [7.461, 7.912, 0.294], [2.645, 8.629, 2.219], [0.383, 1.254, 7.936], [8.915, 0.559, 4.185], [6.811, 3.829, 3.76], [1.418, 7.055, 10.397]], "Y": [[3.77, 4.949, 10.54], [9.652, 3.509, 6.059], [6.714, 9.431, 5.221], [2.297, 4.986, 7.227]]}}, "run_times": ["a learned potential's quench at 7 K/ps in LAMMPS, 4 melts to a run, 4 runs (400 atoms): 3,727 to 3,817 s each on 4 vCPUs (AMD EPYC).", "a learned potential's quench of 6 small cells in LAMMPS (79 atoms): 178 s on 4 vCPUs (AMD EPYC).", "r²SCAN relaxation, 6 runs (79 to 81 atoms): 27 to 95 s each on 16 vCPUs (Intel Xeon).", "r²SCAN single point, 6 runs (79 to 81 atoms): 7 to 13 s each on 16 vCPUs (Intel Xeon).", "HSE06 single point, 6 runs (79 to 81 atoms): 21 to 47 s each on 16 vCPUs (Intel Xeon)."]}